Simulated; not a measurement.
{"material": "Pnma TiSi(001) on F-43m ZnSe(110)", "family": "metals on semiconductors and insulators", "design": {"substrate": "ZnSe", "film": "TiSi", "fit": 1}, "method": "One abrupt interface between two stoichiometric slabs in vacuum, at 0 K, with the film strained to the substrate. Indices are on the axes of each space group's standard setting. Each crystal was relaxed beforehand in r²SCAN+rVV10 in VASP. The learned potential PET-MAD ranked its faces and endings, and with D3 chose the arrangement, and but for magnetic metals and some other magnets set the film's thinning and inner displacements and each slab's far face, which DFT holds as they are. r²SCAN+rVV10 in our DFT code (PAW, 480 eV, dipole correction) relaxed up to 6 Å on each side of the interface, and the same atoms of each slab alone, for up to three pairs of endings. The values are those of the pair with the highest work of separation less the cost of its two cuts, which is the potential's less what the bare slabs gain in DFT. Band edges are those of the unstrained bulk crystals in HSE06, plus any spin–orbit shift from r²SCAN in VASP, lined up by the atoms' potentials in each slab's middle, and followed to the interface along any field there.", "check_against_measurements": {"summary": "The barriers were compared with published measurements on 249 pairs, whatever face was measured and with a pair's two barriers related by its measured gap, and were 0.45 eV off for electrons and 0.53 for holes (root mean square), with the largest misses on wide gaps. Their differences between two substrates under one metal beat predicting none, though for electrons only narrowly without the gaps of over 5 eV, but those between two metals on one substrate didn't: they were 0.44 eV off against 0.38, though 70% of those measured at 0.2 eV or more had the right sign. The works were compared with those of 62 pairs, mostly from liquid drops on ceramics or glass and then raised by 28% (the median by which the solid metals' calculated surface energies exceed their liquids' measured surface tensions), and were 0.76 J/m² too high on average, most of all on nitrides, SiC and diamond, and their differences were worse than predicting none (1.04 against 0.54 J/m²). The dipole is unchecked. Where two metals' barriers were calculated to differ by 0.65 eV or more, the measured difference was typically a third of that, so a ranking of metals is the calculation's, and may not hold in real contacts. The 25 electron barriers that were calculated at 0.6 eV or less, with 1.5 eV or more for holes, were 0.5 eV too low on average. About a fifth of the library was added after this comparison: most of its magnets, ordered alloys and semimetals, every crystal of over 24 atoms, and those with Pr, Nd or a noble gas. Eleven electron barriers with those metals, seven of them Cr's, were then 0.77 eV off, or 0.43 without Cr on BN, which was 2.2 eV too low. Three more were stopped unfinished.", "properties": {"electron barrier": {"bar": "missed, with an error in a change of substrate of 0.63 eV, against a bar of 0.40 and 1.31 for predicting no change", "least_change_taken_as_resolved": "0.65 eV"}, "hole barrier": {"bar": "missed, with an error in a change of substrate of 0.80 eV, against a bar of 0.40 and 1.71 for predicting no change", "least_change_taken_as_resolved": "0.8 eV"}}, "failed": {"a barrier's change between two metals on one substrate": "an error of 0.44 eV, against a bar of 0.40 and 0.38 for predicting no change", "work of separation": "an error in a change of 1.04 J/m², against a bar of 0.45 and 0.54 for predicting no change"}}, "known_limit": "Against measurements of liquid metals on crystals with a gap, this method's works of separation did worse than predicting no change. They are those of ideal, clean faces, and can be many times the measured ones, above all on diamond, SiC and nitrides. Our DFT code often warns that a k-mesh, which is shifted off Γ, lacks the crystal's symmetry. For 107 bulk crystals with that warning, the HSE06 gaps were within 0.1 eV of VASP's. Its effect on the slabs is untested.", "warnings": ["Nothing tests how far the two crystals would react in time, or whether this interface could be grown. Other faces, endings or oxygen contents can give very different values."], "caution": "Some of these results are doubtful; see the notes after them.", "substrate": {"formula": "ZnSe", "space_group": "F-43m", "lattice_lengths_A": [5.645, 5.645, 5.645], "face": "(110)", "cells_in_the_ending": 1, "outer_planes_before_relaxing": "ZnSe, ZnSe at 2.0 Å", "on_the_relaxed_bare_face": "each element's outermost atom lies at a depth of 0.0 Å for Se and 0.6 Å for Zn", "hse06_gap_eV": 2.34, "r2scan_rvv10_gap_without_spin_orbit_coupling_eV": 1.87, "spin_orbit_coupling_included": true, "bare_ionisation_energy_eV": 6.18, "bare_electron_affinity_eV": 3.83}, "film": {"formula": "TiSi", "space_group": "Pnma", "lattice_lengths_A": [6.5, 3.627, 4.988], "face": "(001)", "cells_in_the_ending": 1, "outer_planes_before_relaxing": "TiSi, TiSi at 1.2 Å, TiSi at 2.5 Å", "on_the_relaxed_bare_face": "each element's outermost atom lies at a depth of 0.0 Å for Si and 0.2 Å for Ti", "note": "The lattice lengths are the unstrained crystal's, and the bare levels the strained film's.", "bare_work_function_eV": 4.07}, "fit": "6 cells of TiSi(001) on 6 of ZnSe(110), with [010] along [1-1-2], in 135.2 Å² and 240 atoms; the film is strained by +0.3% and −4.7% in the plane and +1.2% along its normal", "values": {"electron_barrier_eV": 0.81, "hole_barrier_eV": 1.53, "work_of_separation_J_per_m2": 0.91, "shortest_distance_across_A": 2.35, "interface_dipole_eV": -0.58}, "standard_errors": {}, "definitions": {"electron_barrier_eV": "The substrate's conduction edge less the Fermi level.", "hole_barrier_eV": "The Fermi level less the substrate's valence edge.", "work_of_separation_J_per_m2": "The energy to part the interface into two relaxed slabs, with the film still strained.", "shortest_distance_across_A": "The shortest distance between an atom of the substrate and one of the film.", "interface_dipole_eV": "How far joining raises the film's levels against the substrate's, from where a common vacuum level puts them."}, "search": ["the learned potential PET-MAD, with D3's dispersion, relaxed 32 placings, and has a work of separation of 1.02 J/m² for this one", "ZnSe ends, before relaxing and in one cell of its face, in ZnSe, ZnSe at 2.0 Å", "TiSi ends, before relaxing and in one cell of its face, in TiSi, TiSi at 1.2 Å, TiSi at 2.5 Å"], "other_endings": [], "bonding": "shortest distance across 2.35 Å (Ti–Se, the film's atom first); contacts within 1.17 times their covalent radii and 0.7 Å of both atoms' shortest: Ti–Se 6.7 per nm² at 2.35–3.12 Å, Si–Zn 3.7 per nm² at 2.38–2.61 Å, Si–Se 1.5 per nm² at 2.39–2.40 Å, Ti–Zn 7.4 per nm² at 2.67–3.07 Å", "structure": {"cell_A": [[3.991, 5.645, 0.0], [-15.966, 11.289, 0.0], [0.0, 0.0, 44.8]], "symbols": "Zn Se Zn Se Zn Se Zn Se Zn Se Zn Se Zn Se Zn Se Zn Se Zn Se Zn Se Zn Se Zn Se Zn Se Zn Se Zn Se Zn Se Zn Se Zn Se Zn Se Zn Se Zn Se Zn Se Zn Se Zn Se Zn Se Zn Se Zn Se Zn Se Zn Se Zn Se Zn Se Zn Se Zn Se Zn Se Zn Se Zn Se Zn Se Zn Se Zn Se Zn Se Zn Se Zn Se Zn Se Zn Se Zn Se Zn Se Zn Se Zn Se Zn Se Zn Se Zn Se Zn Se Zn Se Zn Se Zn Se Zn Se Zn Se Zn Se Zn Se Ti Si Si Ti Ti Si Si Ti Ti Si Si Ti Ti Si Si Ti Ti Si Si Ti Ti Si Si Ti Ti Si Si Ti Ti Si Si Ti Ti Si Si Ti Ti Si Si Ti Ti Si Si Ti Ti Si Si Ti Ti Si Si Ti Ti Si Si Ti Ti Si Si Ti Ti Si Si Ti Ti Si Si Ti Ti Si Si Ti Ti Si Si Ti Ti Si Si Ti Ti Si Si Ti Ti Si Si Ti Ti Si Si Ti Ti Si Si Ti Ti Si Si Ti Ti Si Si Ti Ti Si Si Ti Ti Si Si Ti Ti Si Si Ti Ti Si Si Ti", "substrate_atoms": 120, "positions_from_the_learned_potential_A": [[-9.98, 14.53, 7.49], [-11.98, 10.0, 6.85], [-11.97, 11.28, 8.92], [-9.98, 12.7, 9.02], [-9.98, 14.12, 11.02], [-11.97, 15.54, 10.98], [-11.97, 11.29, 12.99], [-9.98, 12.7, 12.99], [-9.98, 14.11, 14.99], [-11.97, 15.52, 14.99], [-11.97, 11.29, 16.98], [-9.98, 12.7, 16.98], [-9.98, 14.11, 18.98], [-11.97, 15.52, 18.98], [-11.88, 11.33, 20.96], [-9.95, 12.86, 21.06], [-9.85, 14.46, 22.98], [-12.08, 15.6, 23.02], [-11.21, 11.16, 25.36], [-9.77, 13.32, 25.11], [-5.99, 8.88, 7.49], [-3.99, 10.0, 6.85], [-3.99, 11.28, 8.92], [-5.99, 7.05, 9.02], [-5.99, 8.48, 11.02], [-7.98, 9.9, 10.98], [-7.98, 5.64, 12.99], [-5.99, 7.06, 12.99], [-5.99, 8.47, 14.99], [-7.98, 9.88, 14.99], [-7.98, 5.64, 16.98], [-5.99, 7.06, 16.98], [-5.99, 8.47, 18.98], [-7.98, 9.88, 18.98], [-3.93, 11.23, 21.01], [-6.01, 7.09, 21.02], [-5.99, 8.53, 22.99], [-7.92, 10.04, 22.87], [-3.53, 10.44, 25.53], [-6.3, 7.18, 25.01], [-9.98, 8.88, 7.49], [-7.99, 10.0, 6.85], [-7.98, 11.28, 8.92], [-5.99, 12.7, 9.02], [-9.98, 8.48, 11.02], [-11.97, 9.9, 10.98], [-7.98, 11.29, 12.99], [-5.99, 12.7, 12.99], [-9.98, 8.47, 14.99], [-11.97, 9.88, 14.99], [-7.98, 11.29, 16.98], [-5.99, 12.7, 16.98], [-9.98, 8.47, 18.98], [-11.97, 9.88, 18.98], [-8.0, 11.41, 20.86], [-9.91, 7.02, 20.93], [-9.88, 8.62, 22.69], [-11.73, 10.04, 23.03], [-7.95, 11.65, 24.67], [-9.7, 7.21, 24.82], [-2.0, 8.88, 7.49], [-3.99, 4.36, 6.85], [-3.99, 5.63, 8.92], [-2.0, 7.05, 9.02], [-1.99, 8.48, 11.02], [-3.99, 9.9, 10.98], [-3.99, 5.64, 12.99], [-2.0, 7.06, 12.99], [-2.0, 8.47, 14.99], [-3.99, 9.88, 14.99], [-3.99, 5.64, 16.98], [-2.0, 7.06, 16.98], [-2.0, 8.47, 18.98], [-3.99, 9.88, 18.98], [-4.07, 5.64, 20.93], [-2.02, 6.95, 20.95], [-2.11, 8.39, 22.85], [-3.98, 9.86, 23.1], [-4.5, 5.57, 24.82], [-2.16, 6.59, 24.78], [1.99, 3.24, 7.49], [-11.98, 15.65, 6.85], [-11.97, 16.92, 8.92], [-13.97, 12.7, 9.02], [2.0, 2.83, 11.02], [0.0, 4.25, 10.98], [0.0, 0.0, 12.99], [-13.97, 12.7, 12.99], [2.0, 2.82, 14.99], [0.0, 4.23, 14.99], [0.0, 0.0, 16.98], [-13.97, 12.7, 16.98], [2.0, 2.82, 18.98], [0.0, 4.23, 18.98], [3.94, 5.66, 20.96], [-13.96, 12.62, 20.87], [-13.9, 13.99, 22.83], [-0.07, 3.92, 23.07], [2.85, 5.21, 25.08], [-13.54, 12.23, 24.48], [-2.0, 3.24, 7.49], [-0.0, 4.36, 6.85], [0.0, 5.63, 8.92], [2.0, 7.05, 9.02], [-1.99, 2.83, 11.02], [-3.99, 4.25, 10.98], [0.0, 5.64, 12.99], [-2.0, 1.41, 12.99], [-2.0, 2.82, 14.99], [-3.99, 4.23, 14.99], [0.0, 5.64, 16.98], [2.0, 7.06, 16.98], [-2.0, 2.82, 18.98], [-3.99, 4.23, 18.98], [-0.03, 5.51, 21.07], [1.91, 6.99, 20.95], [-2.16, 2.68, 22.97], [-4.15, 4.17, 22.88], [-0.11, 3.88, 25.54], [1.17, 6.9, 24.82], [-3.48, 9.53, 37.84], [-7.88, 6.29, 37.95], [-5.13, 4.34, 37.01], [-0.64, 7.52, 36.72], [-7.11, 5.74, 35.48], [-2.62, 8.92, 35.42], [0.03, 7.04, 34.33], [-4.45, 3.86, 34.25], [-3.31, 9.41, 32.99], [-7.79, 6.23, 32.89], [-5.13, 4.34, 31.84], [-0.65, 7.53, 31.74], [-7.1, 5.74, 30.48], [-2.62, 8.92, 30.38], [0.08, 7.07, 29.31], [-4.44, 3.88, 29.21], [-3.29, 9.42, 28.0], [-7.81, 6.2, 27.89], [-5.17, 4.24, 26.73], [-0.58, 7.46, 26.73], [1.84, 5.76, 37.84], [-2.56, 2.53, 37.95], [0.2, 0.58, 37.01], [-11.29, 15.05, 36.72], [-1.79, 1.98, 35.48], [2.71, 5.15, 35.42], [-10.61, 14.57, 34.33], [-15.09, 11.39, 34.25], [2.01, 5.65, 32.99], [-2.47, 2.46, 32.89], [0.19, 0.58, 31.84], [-11.3, 15.05, 31.74], [-1.77, 1.98, 30.5], [2.69, 5.17, 30.4], [-10.61, 14.54, 29.31], [-15.09, 11.36, 29.29], [2.05, 5.65, 28.01], [-2.38, 2.46, 27.77], [0.17, 0.62, 26.89], [-11.32, 15.04, 26.77], [-8.8, 13.29, 37.84], [-13.21, 10.05, 37.95], [-10.45, 8.11, 37.01], [-5.96, 11.28, 36.72], [-12.43, 9.5, 35.48], [-7.94, 12.68, 35.42], [-5.29, 10.81, 34.33], [-9.77, 7.62, 34.25], [-8.64, 13.17, 32.99], [-13.12, 9.99, 32.89], [-10.45, 8.11, 31.84], [-5.98, 11.29, 31.75], [-12.44, 9.49, 30.48], [-7.96, 12.69, 30.36], [-5.3, 10.78, 29.36], [-9.77, 7.61, 29.2], [-8.69, 13.13, 27.89], [-13.12, 9.98, 27.83], [-10.6, 8.24, 26.78], [-6.09, 11.35, 26.9], [-5.47, 6.7, 37.84], [-5.89, 9.11, 37.95], [-3.13, 7.17, 37.01], [-2.64, 4.7, 36.72], [-5.11, 8.56, 35.48], [-4.61, 6.09, 35.42], [-1.96, 4.22, 34.33], [-2.45, 6.68, 34.25], [-5.31, 6.59, 32.99], [-5.8, 9.05, 32.89], [-3.14, 7.17, 31.84], [-2.65, 4.71, 31.74], [-5.1, 8.55, 30.48], [-4.62, 6.11, 30.35], [-1.95, 4.2, 29.33], [-2.42, 6.67, 29.21], [-5.31, 6.57, 27.86], [-5.76, 9.04, 27.79], [-3.18, 7.32, 26.81], [-2.68, 4.77, 26.83], [-0.15, 2.94, 37.84], [-0.57, 5.35, 37.95], [2.19, 3.4, 37.01], [-13.28, 12.22, 36.72], [0.21, 4.8, 35.48], [0.71, 2.33, 35.42], [-12.61, 11.75, 34.33], [-13.09, 14.21, 34.25], [0.01, 2.83, 32.99], [-0.48, 5.28, 32.89], [2.18, 3.4, 31.84], [-13.3, 12.23, 31.76], [0.21, 4.81, 30.48], [0.7, 2.34, 30.4], [-12.62, 11.74, 29.36], [-13.11, 14.23, 29.22], [0.07, 2.82, 28.01], [-0.44, 5.28, 27.88], [2.13, 3.43, 26.73], [-13.38, 12.26, 26.81], [-10.79, 10.47, 37.84], [-11.21, 12.88, 37.95], [-8.45, 10.93, 37.01], [-7.96, 8.46, 36.72], [-10.44, 12.33, 35.48], [-9.93, 9.86, 35.42], [-7.28, 7.98, 34.33], [-7.77, 10.44, 34.25], [-10.63, 10.35, 32.99], [-11.12, 12.81, 32.89], [-8.46, 10.93, 31.84], [-7.97, 8.47, 31.73], [-10.44, 12.32, 30.49], [-9.95, 9.85, 30.37], [-7.26, 7.98, 29.31], [-7.77, 10.43, 29.26], [-10.66, 10.34, 27.98], [-11.16, 12.78, 27.85], [-8.53, 10.8, 26.83], [-7.97, 8.37, 26.75]], "relaxed_positions_A": [[-9.98, 14.53, 7.49], [-11.98, 10.0, 6.85], [-11.97, 11.28, 8.92], [-9.98, 12.7, 9.02], [-9.98, 14.12, 11.02], [-11.97, 15.54, 10.98], [-11.97, 11.29, 12.99], [-9.98, 12.7, 12.99], [-9.98, 14.11, 14.99], [-11.97, 15.52, 14.99], [-11.97, 11.29, 16.98], [-9.98, 12.7, 16.98], [-9.98, 14.11, 18.98], [-11.97, 15.52, 18.98], [-11.88, 11.35, 20.96], [-9.96, 12.87, 21.05], [-9.89, 14.49, 22.96], [-12.1, 15.63, 23.04], [-11.21, 11.16, 25.35], [-9.8, 13.36, 25.09], [-5.99, 8.88, 7.49], [-3.99, 10.0, 6.85], [-3.99, 11.28, 8.92], [-5.99, 7.05, 9.02], [-5.99, 8.48, 11.02], [-7.98, 9.9, 10.98], [-7.98, 5.64, 12.99], [-5.99, 7.06, 12.99], [-5.99, 8.47, 14.99], [-7.98, 9.88, 14.99], [-7.98, 5.64, 16.98], [-5.99, 7.06, 16.98], [-5.99, 8.47, 18.98], [-7.98, 9.88, 18.98], [-3.93, 11.22, 21.04], [-6.01, 7.09, 21.0], [-6.02, 8.54, 22.97], [-7.94, 10.07, 22.88], [-3.54, 10.42, 25.55], [-6.35, 7.19, 24.96], [-9.98, 8.88, 7.49], [-7.99, 10.0, 6.85], [-7.98, 11.28, 8.92], [-5.99, 12.7, 9.02], [-9.98, 8.48, 11.02], [-11.97, 9.9, 10.98], [-7.98, 11.29, 12.99], [-5.99, 12.7, 12.99], [-9.98, 8.47, 14.99], [-11.97, 9.88, 14.99], [-7.98, 11.29, 16.98], [-5.99, 12.7, 16.98], [-9.98, 8.47, 18.98], [-11.97, 9.88, 18.98], [-8.01, 11.42, 20.87], [-9.9, 7.02, 20.92], [-9.88, 8.63, 22.67], [-11.74, 10.04, 22.99], [-7.99, 11.69, 24.72], [-9.72, 7.21, 24.79], [-2.0, 8.88, 7.49], [-3.99, 4.36, 6.85], [-3.99, 5.63, 8.92], [-2.0, 7.05, 9.02], [-1.99, 8.48, 11.02], [-3.99, 9.9, 10.98], [-3.99, 5.64, 12.99], [-2.0, 7.06, 12.99], [-2.0, 8.47, 14.99], [-3.99, 9.88, 14.99], [-3.99, 5.64, 16.98], [-2.0, 7.06, 16.98], [-2.0, 8.47, 18.98], [-3.99, 9.88, 18.98], [-4.07, 5.64, 20.95], [-2.01, 6.94, 20.93], [-2.12, 8.4, 22.82], [-4.0, 9.86, 23.1], [-4.53, 5.62, 24.89], [-2.19, 6.59, 24.76], [1.99, 3.24, 7.49], [-11.98, 15.65, 6.85], [-11.97, 16.92, 8.92], [-13.97, 12.7, 9.02], [2.0, 2.83, 11.02], [0.0, 4.25, 10.98], [0.0, 0.0, 12.99], [-13.97, 12.7, 12.99], [2.0, 2.82, 14.99], [0.0, 4.23, 14.99], [0.0, 0.0, 16.98], [-13.97, 12.7, 16.98], [2.0, 2.82, 18.98], [0.0, 4.23, 18.98], [3.92, 5.66, 20.98], [-13.97, 12.61, 20.85], [-13.91, 13.99, 22.83], [-0.08, 3.91, 23.07], [2.84, 5.23, 25.13], [-13.56, 12.21, 24.46], [-2.0, 3.24, 7.49], [-0.0, 4.36, 6.85], [0.0, 5.63, 8.92], [2.0, 7.05, 9.02], [-1.99, 2.83, 11.02], [-3.99, 4.25, 10.98], [0.0, 5.64, 12.99], [-2.0, 1.41, 12.99], [-2.0, 2.82, 14.99], [-3.99, 4.23, 14.99], [0.0, 5.64, 16.98], [2.0, 7.06, 16.98], [-2.0, 2.82, 18.98], [-3.99, 4.23, 18.98], [-0.02, 5.49, 21.1], [1.89, 7.0, 20.94], [-2.19, 2.7, 22.96], [-4.16, 4.2, 22.9], [-0.2, 3.72, 25.57], [1.15, 6.89, 24.78], [-3.46, 9.52, 37.91], [-7.87, 6.29, 38.02], [-5.11, 4.34, 37.08], [-0.63, 7.52, 36.79], [-7.1, 5.74, 35.56], [-2.6, 8.91, 35.49], [0.05, 7.04, 34.4], [-4.43, 3.86, 34.33], [-3.3, 9.41, 33.06], [-7.78, 6.22, 32.96], [-5.12, 4.34, 31.91], [-0.62, 7.51, 31.79], [-7.1, 5.75, 30.54], [-2.6, 8.92, 30.43], [0.09, 7.06, 29.34], [-4.42, 3.87, 29.26], [-3.27, 9.41, 28.03], [-7.77, 6.19, 27.89], [-5.15, 4.25, 26.77], [-0.57, 7.46, 26.71], [1.86, 5.76, 37.91], [-2.55, 2.53, 38.02], [0.21, 0.58, 37.08], [-11.27, 15.04, 36.79], [-1.77, 1.98, 35.56], [2.72, 5.15, 35.49], [-10.6, 14.57, 34.4], [-15.08, 11.38, 34.33], [2.02, 5.65, 33.06], [-2.46, 2.46, 32.96], [0.2, 0.58, 31.91], [-11.27, 15.04, 31.79], [-1.78, 1.99, 30.55], [2.71, 5.16, 30.47], [-10.59, 14.55, 29.36], [-15.09, 11.36, 29.31], [2.09, 5.63, 28.08], [-2.38, 2.44, 27.79], [0.18, 0.64, 26.87], [-11.35, 15.06, 26.83], [-8.78, 13.29, 37.91], [-13.19, 10.05, 38.02], [-10.43, 8.1, 37.08], [-5.95, 11.28, 36.79], [-12.42, 9.5, 35.56], [-7.92, 12.68, 35.49], [-5.27, 10.8, 34.4], [-9.75, 7.62, 34.33], [-8.62, 13.17, 33.06], [-13.1, 9.99, 32.96], [-10.44, 8.1, 31.91], [-5.95, 11.28, 31.78], [-12.44, 9.5, 30.54], [-7.94, 12.68, 30.42], [-5.27, 10.77, 29.36], [-9.74, 7.6, 29.24], [-8.65, 13.12, 27.97], [-13.12, 9.98, 27.83], [-10.57, 8.23, 26.79], [-6.08, 11.33, 26.9], [-5.46, 6.7, 37.91], [-5.87, 9.11, 38.02], [-3.12, 7.16, 37.08], [-2.62, 4.69, 36.79], [-5.1, 8.56, 35.56], [-4.6, 6.09, 35.49], [-1.95, 4.22, 34.4], [-2.44, 6.68, 34.33], [-5.29, 6.59, 33.06], [-5.78, 9.05, 32.96], [-3.12, 7.16, 31.91], [-2.62, 4.69, 31.78], [-5.1, 8.56, 30.55], [-4.6, 6.1, 30.43], [-1.93, 4.2, 29.34], [-2.41, 6.68, 29.25], [-5.25, 6.54, 27.99], [-5.75, 9.02, 27.79], [-3.17, 7.32, 26.8], [-2.66, 4.76, 26.83], [-0.14, 2.94, 37.91], [-0.55, 5.35, 38.02], [2.21, 3.4, 37.08], [-13.27, 12.22, 36.79], [0.22, 4.8, 35.56], [0.72, 2.33, 35.49], [-12.59, 11.74, 34.4], [-13.08, 14.21, 34.33], [0.03, 2.82, 33.06], [-0.46, 5.28, 32.96], [2.2, 3.4, 31.91], [-13.27, 12.22, 31.8], [0.21, 4.82, 30.54], [0.71, 2.34, 30.45], [-12.61, 11.73, 29.37], [-13.1, 14.23, 29.26], [0.07, 2.82, 28.07], [-0.41, 5.28, 27.88], [2.12, 3.44, 26.74], [-13.36, 12.27, 26.8], [-10.78, 10.46, 37.91], [-11.2, 12.87, 38.02], [-8.44, 10.93, 37.08], [-7.95, 8.46, 36.79], [-10.42, 12.32, 35.56], [-9.92, 9.86, 35.49], [-7.27, 7.98, 34.4], [-7.76, 10.44, 34.33], [-10.62, 10.35, 33.06], [-11.11, 12.81, 32.96], [-8.44, 10.93, 31.91], [-7.94, 8.45, 31.78], [-10.44, 12.32, 30.55], [-9.94, 9.85, 30.42], [-7.23, 7.97, 29.34], [-7.75, 10.43, 29.3], [-10.64, 10.33, 28.03], [-11.13, 12.78, 27.87], [-8.52, 10.8, 26.87], [-7.96, 8.36, 26.75]], "largest_force_eV_per_A": 0.028}, "notes_on_the_results": {"warnings": ["The joined cell has rearranged, moving an atom of Zn in ZnSe by 2.0 Å, and another search could end elsewhere.", "The crystals have begun to react or mix, and the values include that. These atoms have lost at least half of their shortest bonds to their own crystal, and are bonded to the other: 1 Zn of ZnSe (from Se to Si)."]}, "run_times": ["structure search with the learned potential PET-MAD and D3 (240 atoms): 280 s on 16 vCPUs (Intel Xeon).", "r²SCAN+rVV10 potentials and edges of a bulk crystal in our DFT code (2 atoms): 5 s on 16 vCPUs (Intel Xeon).", "HSE06 band edges of a bulk crystal in our DFT code (2 atoms): 6 s on 16 vCPUs (AMD EPYC).", "r²SCAN+rVV10 relaxation of a slab in our DFT code, 3 runs (120 to 240 atoms): 61 to 1,212 s each on 16 vCPUs (AMD EPYC).", "r²SCAN+rVV10 single point of a slab in our DFT code (240 atoms): 713 s on 60 vCPUs (Intel Xeon).", "r²SCAN+rVV10 single point of a slab in our DFT code, 2 runs (120 atoms): 105 to 191 s each on 16 vCPUs (AMD EPYC)."]}